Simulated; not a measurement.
{"property": "nucleation of a metal on a surface: a small cluster, flat against heaped", "metal": "Fe", "atoms": 6, "substrate": "Si(111), with one CH₃ on each top Si atom", "series": ["Fe clusters on Si(111), with one CH₃ on each top Si atom, by the number of atoms", "Clusters of 6 atoms on Si(111), with one CH₃ on each top Si atom, by the metal", "Clusters of 6 Fe atoms, by the substrate"], "slab": "The slab was cut from the bulk crystal, with 3 bilayers and an H-capped back. The lowest bilayer and its H are held. Its cell has 99 atoms. A cluster on top may be only metastable, and bindings can't be compared between metals here.", "method": "Plane-wave PAW DFT, with a dipole correction, a 2×2 k-mesh and 0.03 eV of Gaussian smearing, from which the energies are extrapolated to none. r²SCAN+rVV10 (cutoff 510 eV) chose the structures. PBEsol (510 eV) and rev-vdW-DF2 (510 eV) relaxed those again wherever they give a value, with no wider search. All are on r²SCAN+rVV10's lattice. HSE06+D3(BJ) (510 eV) gives single points on r²SCAN+rVV10's structures. In the DFT code each final energy had a search for lower electronic states with collinear spins, which doesn't try every magnetic order. There is no spin–orbit, zero-point or thermal term, and no vibrations were calculated. The free atom is in each method's lowest state, which needn't be the real atom's.", "search": "The learned potentials PET-MAD-S v1.6.0 and PET-OMat-S v1.0.0 (with D3) and a third one relaxed 594 random, grown and altered starts, some of them as deep as the lone adatom, and any that split or came within 4.3 Å of its periodic image was dropped. r²SCAN+rVV10 at 450 eV on a 1×1 k-mesh shifted off Γ began to relax 45 of their low structures, and went on with 17, of which 9 had the full settings. A potential also chose some of the relaxations' steps, but every structure here ends on DFT's own forces (at most 0.06 eV/Å, or 0.08 in the other relaxed methods). HSE06+D3(BJ)'s values for the flat cluster of 6 are from another structure, which another search had chosen, and which is 0.47 eV lower in that method. The lone adatom was relaxed from a structure that another search had found.", "definitions": "A cluster is heaped if an atom sits on top of others, or stands over 1.2 Å above one and clearly further from the slab, so an upright one counts. Any other is called flat, and can be tilted, puckered or even three-dimensional. Either may be a saddle. One under which a bond of the slab has parted counts apart, as reacted. Reactions, alloying and defects weren't searched for. But for their difference, the energies are of the lower of flat and heaped, and a positive binding is a gain.", "known_errors": "This method missed our own marks against measurements. In r²SCAN+rVV10, dimers' binding on metals had a median error of 47% (0.09 eV; always guessing the measured median gives 34%), too strong in 6 of 14, with the right sign in 10 of 11 changes over 0.1 eV. Lone atoms' binding, nearly all on metals, had a median error of 26% (0.53 eV; always guessing the measured median gives 15%), too strong in 21 of 26, with the right sign in 48 of 62 changes over 0.1 eV. Whether the flat cluster of six is the lower gave the observed wetting in 50 of 59 pairs, and wrongly said 'wets' in 9 and 'does not wet' in 0, while guessing that metals alone are wetted gets 50. No nitride, silica or passivated face was among these. A search of twice the effort from another seed, on 25 random pairs of this sort, ended over 0.1 eV lower for 8 of 129 structures and as much higher for 1 (by at most 1.2 eV, or 11% of that one's binding against free atoms). It found 6 forms that the first hadn't, and missed 3. With a denser mesh (and a metal one layer thicker) or a wider sheet, the binding per atom of 12 clusters of four against free atoms moved by at most 0.09 eV (2%). Heaped less flat moved by at most 0.11 eV (10% of its mean size), but for one case whose new search missed the lowest heap, by 2.0 eV.", "doubts": ["Some of these results are doubtful; see the notes after them."], "note": "Its flat form's atoms differ in height by 1.6 Å, so that form isn't a level layer.", "energies_eV": {"heaped less flat, for the whole cluster (positive if flat is lower)": {"r²SCAN+rVV10": 0.01, "PBEsol": 1.02, "rev-vdW-DF2": 0.02, "HSE06+D3(BJ)": 0.29}, "binding per atom, against lone adatoms": {"r²SCAN+rVV10": 0.28, "PBEsol": 0.93, "rev-vdW-DF2": 0.77, "HSE06+D3(BJ)": 0.06}, "binding of the last atom, against a lone adatom": {"r²SCAN+rVV10": 0.83, "PBEsol": 2.45, "rev-vdW-DF2": 1.64}, "energy per atom over the bulk metal": {"r²SCAN+rVV10": 1.34, "PBEsol": 0.35, "rev-vdW-DF2": 0.87}, "binding per atom, against free atoms": {"r²SCAN+rVV10": 3.54, "PBEsol": 5.3, "rev-vdW-DF2": 4.16, "HSE06+D3(BJ)": 2.23}, "binding against two clusters, of 4 and 2 atoms": {"r²SCAN+rVV10": 1.02, "PBEsol": 3.47, "rev-vdW-DF2": 2.7, "HSE06+D3(BJ)": -0.16}, "binding against two clusters, of 3 and 3 atoms": {"r²SCAN+rVV10": 1.09, "PBEsol": 3.89, "rev-vdW-DF2": 3.38}}, "agreement_on_the_sign": {"heaped less flat, for the whole cluster (positive if flat is lower)": "too close to tell, as a value is within 0.05 eV of zero", "binding per atom, against lone adatoms": "all 4 methods agree"}, "changes_of_form": ["The methods' values for the flat cluster are of unlike magnetic states, whose atoms' moments sum to 5.0 μB in r²SCAN+rVV10, 0.0 μB in PBEsol, 0.9 μB in rev-vdW-DF2 and 12.7 μB in HSE06+D3(BJ).", "The methods' values for the heaped cluster are of unlike magnetic states, whose atoms' moments sum to 6.0 μB in r²SCAN+rVV10, 0.4 μB in PBEsol, 0.5 μB in rev-vdW-DF2 and 7.7 μB in HSE06+D3(BJ)."], "reacted_over_the_lowest_intact_in_r²SCAN+rVV10_eV": -0.11, "structures_in_r²SCAN+rVV10": {"surface_cell_ang": [[11.53, 0.0], [-5.77, 9.99]], "flat": {"shape": "three-dimensional", "raised_atoms": 0, "distances_between_neighbours_ang": [2.58, 2.63, 2.64, 2.77, 2.79], "each_atom's_nearest_in_the_slab_ang": ["Si 2.28, Si 2.28, Si 2.29, Si 2.40, Si 2.47, Si 2.47", "Si 2.21, Si 2.23, Si 2.23, Si 2.30, Si 2.30, Si 2.53", "Si 2.32, Si 2.36, Si 2.36, Si 2.54, Si 2.56, Si 2.56", "Si 2.32, Si 2.35, Si 2.36, Si 2.53, Si 2.54, Si 2.55", "Si 2.27, Si 2.30, Si 2.35, Si 2.40, Si 2.48, Si 2.49", "Si 2.27, Si 2.29, Si 2.35, Si 2.39, Si 2.48"], "heights_over_the_clean_slab's_highest_atom_but_H_ang": [-4.66, -3.21, -4.51, -4.51, -3.06, -3.07], "largest_move_of_a_slab_atom_but_H_ang": 1.02, "atoms'_Hirshfeld_moments_muB": [-0.1, -0.8, 1.5, 1.5, 1.4, 1.4], "moment_of_the_cell_muB": 5.0, "work_function_eV": 3.21, "binding_within_the_cluster_lifted_off_and_frozen_eV": 7.34, "binding_of_that_frozen_cluster_to_the_slab_eV": 13.91, "distance_to_its_periodic_image_ang": 4.6, "atoms_from_its_middle_ang": ["Fe 0.00 -1.96 -0.82", "Fe 0.00 0.17 0.62", "Fe 1.97 1.36 -0.67", "Fe -1.95 1.37 -0.67", "Fe -3.47 -0.46 0.78", "Fe 3.46 -0.48 0.77"], "nearest_slab_atoms_ang": ["Si 0.01 2.36 0.94", "Si -1.81 0.76 1.79", "Si 1.82 0.75 1.79", "Si -3.74 -2.34 2.02", "Si 3.77 -2.34 2.02", "Si 2.02 -0.93 -1.03", "Si -2.03 -0.93 -1.02", "Si -0.01 -4.24 -0.86", "Si 1.38 -1.59 1.18", "Si -1.39 -1.58 1.19", "Si 0.01 2.49 -1.33", "Si 3.98 2.43 -1.29", "Si -3.97 2.43 -1.29", "Si 0.00 0.18 -1.90", "Si -1.85 -3.14 -1.96", "Si 1.85 -3.15 -1.96", "Si -3.78 1.99 0.99", "Si 3.81 1.97 0.99", "Si -5.76 -1.39 1.10", "Si -2.00 3.52 -2.03", "Si 2.01 3.53 -2.03", "Si 3.89 0.20 -2.00", "Si -3.89 0.21 -2.00", "Si -5.74 0.85 1.77", "Si -5.77 -1.02 -1.20"]}, "heaped": {"shape": "three-dimensional", "raised_atoms": 1, "distances_between_neighbours_ang": [2.41, 2.63, 2.71, 2.73, 2.84, 2.94, 3.05], "each_atom's_nearest_in_the_slab_ang": ["Si 2.28, Si 2.35, Si 2.36, Si 2.37, Si 2.39, Si 2.44", "Si 2.27, Si 2.28, Si 2.33, Si 2.39, Si 2.44, Si 2.45", "Si 2.26, Si 2.29, Si 2.32, Si 2.36, Si 2.36, Si 2.41", "Si 2.22, Si 2.26, Si 2.34, Si 2.36, Si 2.45, Si 2.46", "Si 2.28, Si 2.30, Si 2.35, Si 2.38, Si 2.40, Si 2.41", "Si 2.21, Si 2.25, Si 2.32, Si 2.35, Si 2.38, Si 2.53"], "heights_over_the_clean_slab's_highest_atom_but_H_ang": [-2.81, -4.74, -2.75, -3.74, -4.84, -4.73], "largest_move_of_a_slab_atom_but_H_ang": 1.25, "atoms'_Hirshfeld_moments_muB": [1.6, 1.8, 1.3, 1.5, -1.8, 1.6], "moment_of_the_cell_muB": 6.0, "work_function_eV": 3.43, "binding_within_the_cluster_lifted_off_and_frozen_eV": 8.05, "binding_of_that_frozen_cluster_to_the_slab_eV": 13.19, "distance_to_its_periodic_image_ang": 6.0, "atoms_from_its_middle_ang": ["Fe -2.22 -2.02 1.12", "Fe -1.30 -0.35 -0.80", "Fe -0.27 1.23 1.18", "Fe 0.53 -1.55 0.20", "Fe 2.60 -0.36 -0.90", "Fe 0.66 3.04 -0.80"], "nearest_slab_atoms_ang": ["Si 0.65 0.83 -0.84", "Si 0.65 -1.24 -2.00", "Si -1.31 4.10 -1.10", "Si -0.30 -3.19 1.51", "Si -3.25 0.76 -1.17", "Si 1.38 2.38 2.26", "Si 4.72 0.53 -0.85", "Si 0.77 5.08 -1.91", "Si -0.52 -0.81 2.28", "Si -2.46 0.34 1.10", "Si 1.79 0.08 1.32", "Si 2.84 3.89 -0.94", "Si -1.21 -2.73 -0.87", "Si 2.62 1.78 -1.89", "Si -2.46 -4.12 2.18", "Si 2.55 -2.71 -0.57", "Si -0.55 3.62 1.17", "Si -4.45 -3.00 1.25", "Si -3.12 -1.53 -1.92", "Si 4.51 -1.64 -1.83", "Si -1.26 1.87 -1.95", "Si -4.24 -0.84 2.15", "Si -2.44 2.49 2.02"]}, "reacted": {"shape": "three-dimensional", "distances_between_neighbours_ang": [2.51, 2.64, 2.68, 2.81, 2.88, 2.9, 2.91, 2.93], "each_atom's_nearest_in_the_slab_ang": ["Si 2.22, Si 2.22, Si 2.25, Si 2.26, Si 2.35, Si 2.45", "Si 2.25, Si 2.29, Si 2.33, Si 2.36, Si 2.39, Si 2.40", "Si 2.27, Si 2.29, Si 2.30, Si 2.31, Si 2.31, Si 2.43", "Si 2.30, Si 2.32, Si 2.34, Si 2.36, Si 2.42, Si 2.42", "Si 2.21, Si 2.32, Si 2.32, Si 2.35, Si 2.41, Si 2.50", "Si 2.19, Si 2.24, Si 2.25, Si 2.40, Si 2.47, Si 2.50"], "heights_over_the_clean_slab's_highest_atom_but_H_ang": [-2.67, -4.76, -2.63, -3.66, -2.45, -3.78], "slab_bonds_parted": {"Si–Si": 2}, "largest_move_of_a_slab_atom_but_H_ang": 1.68, "atoms'_Hirshfeld_moments_muB": [0.7, 1.5, 1.2, 2.0, 1.1, 1.2], "moment_of_the_cell_muB": 8.0, "highest_filled_and_lowest_empty_level_on_the_mesh_from_the_vacuum_eV": [-3.46, -3.39], "distance_to_its_periodic_image_ang": 6.8, "atoms_from_its_middle_ang": ["Fe 2.22 0.80 0.66", "Fe 0.25 0.22 -1.43", "Fe -1.51 0.75 0.69", "Fe -1.61 -1.73 -0.33", "Fe 0.35 -2.72 0.87", "Fe 0.30 2.67 -0.45"], "nearest_slab_atoms_ang": ["Si 0.32 2.27 -2.61", "Si 0.40 -0.52 0.69", "Si 2.16 3.02 0.77", "Si 4.11 1.49 1.60", "Si -1.54 3.02 0.78", "Si 2.29 1.50 -1.49", "Si -1.50 -0.76 -2.55", "Si -3.45 1.59 1.59", "Si -3.41 -0.76 0.73", "Si -1.68 1.53 -1.47", "Si 0.33 1.63 1.79", "Si 2.13 -4.17 0.52", "Si 2.19 -1.60 1.75", "Si -3.50 -1.80 -1.69", "Si -1.41 -1.34 1.97", "Si 0.45 -2.17 -1.41", "Si 2.14 -0.76 -2.52", "Si 0.30 4.92 -1.28", "Si -1.61 -4.04 0.40", "Si 4.02 -0.85 0.55", "Si 0.24 -5.27 1.35", "H 0.59 -4.25 3.59"]}}, "states_in_HSE06+D3(BJ)": {"flat": {"moment_of_the_cell_muB": 12.0, "highest_filled_and_lowest_empty_level_on_the_mesh_from_the_vacuum_eV": [-3.29, -2.97]}, "heaped": {"moment_of_the_cell_muB": 7.0, "work_function_eV": 3.35}, "clean slab": {"band_edges_from_the_vacuum_on_a_3x3_mesh_through_Gamma_eV": [-4.23, -2.56]}, "D3's_part_of_heaped_less_flat_which_can_jump_with_coordination_eV": 0.18}, "lone_adatom": {"binding_against_the_free_atom_eV": {"r²SCAN+rVV10": 3.26, "PBEsol": 4.38, "rev-vdW-DF2": 3.39, "HSE06+D3(BJ)": 2.17}, "in_r²SCAN+rVV10": {"each_atom's_nearest_in_the_slab_ang": ["Si 2.38, Si 2.38, Si 2.38, Si 2.40, Si 2.71, Si 2.72"], "heights_over_the_clean_slab's_highest_atom_but_H_ang": [-4.28], "largest_move_of_a_slab_atom_but_H_ang": 0.03, "bader_charge_e": 0.22, "atoms'_Hirshfeld_moments_muB": [1.9], "moment_of_the_cell_muB": 2.0, "highest_filled_and_lowest_empty_level_on_the_mesh_from_the_vacuum_eV": [-3.6, -2.9]}}, "free_atom's_unpaired_electrons": {"r²SCAN+rVV10": 4.0, "PBEsol": 4.0, "rev-vdW-DF2": 4.0, "HSE06+D3(BJ)": 4.0}, "bulk_metal_cohesive_energy_eV": {"r²SCAN+rVV10": 4.88, "PBEsol": 5.66, "rev-vdW-DF2": 5.03}, "clean_slab_in_r²SCAN+rVV10": {"band_edges_from_the_vacuum_on_a_3x3_mesh_through_Gamma_eV": [-3.96, -2.72]}, "other_runs": "Those of the lone adatom, the clean slab and the other references are in this pair's record of two atoms, and each smaller cluster's in its own.", "notes_on_the_results": {"doubts": ["The lone adatom lies 4.3 Å below the slab's highest atom but H, and so in the surface or a hollow of it.", "Under the flat cluster of 5, a slab atom over 4.5 Å away moved by 0.7 Å, so its energy may include a change of the surface itself.", "An atom of the flat cluster of 5 lies 4.8 Å below the slab's highest atom but H, and so in the surface or a hollow of it.", "An atom of the heaped cluster of 5 lies 2.2 Å below the slab's highest atom but H, and so in the surface or a hollow of it.", "Under the flat cluster, a slab atom over 4.5 Å away moved by 0.9 Å, so its energy may include a change of the surface itself.", "An atom of the flat cluster lies 4.7 Å below the slab's highest atom but H, and so in the surface or a hollow of it.", "Under the heaped cluster, a slab atom over 4.5 Å away moved by 1.2 Å, so its energy may include a change of the surface itself.", "An atom of the heaped cluster lies 4.8 Å below the slab's highest atom but H, and so in the surface or a hollow of it.", "The cluster that the energies use lies wholly beneath the slab's top layer, so they say nothing of how the metal binds to this surface or wets it.", "With 6 Fe a reacted structure lies lower in r²SCAN+rVV10, so the intact ones that the energies use are only metastable.", "The program questioned the state or energy of the heaped cluster in HSE06+D3(BJ) (changed_filling)."]}, "run_times": ["relaxations with a learned potential, and not DFT, 4 runs (105 atoms): 2 to 41 s each on one shared H100.", "search for a cluster's structures on the learned potential PET-MAD-S v1.6.0 (105 atoms): 850 s on 8 vCPUs (AMD EPYC).", "search for a cluster's structures on the learned potential PET-OMat-S v1.0.0 (105 atoms): 1,057 s on 8 vCPUs (AMD EPYC).", "r²SCAN+rVV10 points of a first look at a cluster (first steps chosen on PET-MAD-S v1.6.0, corrected to them), in the DFT code, 20 runs (105 atoms): 19 to 60 s each on one H100.", "r²SCAN+rVV10 points of a first look at a cluster (first steps chosen on PET-OMat-S v1.0.0, corrected to them), in the DFT code, 20 runs (105 atoms): 17 to 46 s each on one H100.", "r²SCAN+rVV10 points of a first look at a cluster, in the DFT code, 5 runs (105 atoms): 11 to 17 s each on one H100.", "r²SCAN+rVV10 points that relax a cluster (first steps chosen on PET-MAD-S v1.6.0, corrected to them), in the DFT code, 6 runs (105 atoms): 18 to 72 s each on one H100.", "r²SCAN+rVV10 points that relax a cluster, in the DFT code, 4 runs (105 atoms): 11 to 13 s each on one H100.", "r²SCAN+rVV10 points that relax a cluster, with the search for lower states, in the DFT code, 2 runs (105 atoms): 48 to 62 s each on one H100.", "r²SCAN+rVV10 points that relax a cluster, with the search for lower states (first steps chosen on PET-MAD-S v1.6.0, corrected to them), in the DFT code, 5 runs (105 atoms): 60 to 151 s each on one H100.", "search for a cluster's structures at the lone adatom's depth, on the learned potential PET-MAD-S v1.6.0, 3 runs (105 atoms): 223 to 263 s each on 16 vCPUs (AMD EPYC).", "search for a cluster's structures at the lone adatom's depth, on the learned potential PET-OMat-S v1.0.0, 3 runs (105 atoms): 212 to 320 s each on 16 vCPUs (AMD EPYC, Intel Xeon).", "r²SCAN+rVV10 points that relax a cluster (first steps chosen on PET-OMat-S v1.0.0, corrected to them), in the DFT code, 7 runs (105 atoms): 19 to 39 s each on one H100.", "r²SCAN+rVV10 points that relax a cluster, with the search for lower states (first steps chosen on PET-OMat-S v1.0.0, corrected to them), in the DFT code, 2 runs (105 atoms): 94 to 136 s each on one H100.", "PBEsol points that relax a cluster, with the search for lower states (first steps chosen on PET-MAD-S v1.6.0, corrected to them), in the DFT code, 2 runs (105 atoms): 50 to 51 s each on one H100.", "rev-vdW-DF2 points that relax a cluster, with the search for lower states (first steps chosen on PET-MAD-S v1.6.0, corrected to them), in the DFT code, 2 runs (105 atoms): 56 to 76 s each on one H100.", "HSE06+D3(BJ) single point of a cluster on its slab, with the search for lower states, in the DFT code, 2 runs (105 atoms): 163 to 197 s each on one H100.", "r²SCAN+rVV10 single points of a cluster lifted off its slab, with the search for lower states, in the DFT code, 2 runs (6 atoms): 48 to 80 s each on one H100."]}